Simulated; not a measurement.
{"property": "ideal tensile strength", "host": "W", "host_structure": "bcc", "load": "tension along [1 0 0]", "guest": "Cd on 1 of 16 W sites", "cell": "W15Cd", "series": ["The ideal strength of bcc W in tension along [1 0 0], with a guest on 1 of 16 W sites", "The ideal strength of bcc W in tension along [1 0 0], by its share of Cd on W sites"], "definition": "The crystal is stretched along [1 0 0], which is z, with its atoms and the other five stresses relaxed. The x axis is along [0 1 0]. The guests form an ordered, neutral superlattice, whether or not so much would dissolve. Its planes of guests can set the peak, so a random solution's strength may be quite different. The ideal strength is the first peak of the true stress against the engineering strain, along a path that keeps the cell's periodicity and the symmetry that the load leaves. It is an upper bound for a crystal with no defects, and real ones usually fail far below it.", "method": "r²SCAN, PBEsol and RPBE each relaxed the crystal and followed its own path, in VASP 6.6.1 (a patched build), in a cell of 16 atoms with 432 k-points and Methfessel–Paxton smearing of 0.2 eV. All values are from plane waves to 600 eV and the PAW datasets W_sv_GW and Cd_GW. Stresses were corrected for the basis's Pulay stress. An optimiser of ours relaxed whatever the load's symmetry leaves free, until what was left should change the stress by about 1% or 0.02 GPa, though a point, even the peak, can be some 6% high where the crystal is about to give way. The highest point was then nudged, within that symmetry, and relaxed again more tightly. A fall of under 2% or 0.12 GPa isn't counted as a peak. The peak is the highest calculated point, so its strain can be off by half a step, and its stress can be about 2% low. The runs had no spin, and at the highest stress a start from parallel moments found no lower state. With no load, the cell was also relaxed from a shake, which found nothing over 0.015 eV lower. The pure host's path, on its own usual k-mesh, was tested near its highest stress, and further back if it was unstable there. The test took the phonons by finite displacements (Phonopy), at the 32 wavevectors of a supercell of 32 atoms with 216 k-points, and long waves in every direction from the elastic constants under that stress. It misses instabilities at other wavevectors, and any that has healed by that strain. Wavevectors are in the conventional cell's reciprocal vectors. There is no spin–orbit coupling, zero-point motion or temperature.", "known_errors": "Values of this sort haven't been checked against measurements. In a sample of cases, a finer k-mesh with less smearing moved most peaks by under 1%, but several metals' by up to 7%. Where a curve pauses, the mesh can also decide whether that pause counts as the first peak, and so change the value severalfold. Single points in a second code, our DFT code, on the same structures gave most peak stresses within 2%, and all over 1 GPa within 6%. A metal's first slope is less certain than its peak. In tests of a metal with a guest, the finer mesh moved changes from the pure host of under 20% by up to 2 percentage points, so a smaller change means little.", "peak_stress_GPa": {"r2SCAN": 24.1, "PBEsol": 21.9, "RPBE": 20.0}, "agreement": "The methods span 4.1 GPa, or 19% of their mean size.", "strain_at_the_peak_percent": {"r2SCAN": 17.5, "PBEsol": 12.5, "RPBE": 16.4}, "how_the_path_ends": {"r2SCAN, PBEsol and RPBE": "The stress passes through a smooth peak."}, "earlier_instability": "Whether a distortion that the path forbids sets in earlier wasn't tested. In r²SCAN, in the pure host, no tested phonon or long wave is clearly unstable at a strain of 12.5%, where the stress is 96% of its highest.", "pure_host_peak_stress_on_the_same_k_points_GPa": {"r2SCAN": 32.3, "PBEsol": 29.8, "RPBE": 27.4}, "change_from_the_pure_host_percent": {"r2SCAN": -25.5, "PBEsol": -26.6, "RPBE": -26.9}, "agreement_on_the_change": "The methods agree on the sign. They span 1.4 percentage points, or 5% of their mean size.", "unstrained_crystal": {"space_group": "Pm-3m (221)", "conventional_cell_to_which_the_indices_refer_as_a_mean_over_the_supercell": {"r2SCAN": {"a_ang": 3.179}, "PBEsol": {"a_ang": 3.165}, "RPBE": {"a_ang": 3.209}}, "volume_that_the_guest_adds_good_to_about_1_r2SCAN_ang3": 2.9, "structure_r2SCAN": {"cell_ang": [[0.0, 6.358, 0.0], [6.358, 0.0, 0.0], [0.0, 0.0, -6.358]], "atoms_ang": ["W 1.614 4.744 -4.744", "W 4.744 1.614 -4.744", "W 0.000 0.000 -3.179", "W 1.614 1.614 -1.614", "W 3.179 0.000 0.000", "W 0.000 3.179 0.000", "W 1.614 1.614 -4.744", "W 3.179 3.179 -3.179", "W 4.744 1.614 -1.614", "W 1.614 4.744 -1.614", "W 3.179 3.179 0.000", "W 4.744 4.744 -4.744", "W 0.000 3.179 -3.179", "W 3.179 0.000 -3.179", "W 4.744 4.744 -1.614", "Cd 0.000 0.000 0.000"]}}, "path_r2SCAN": {"columns": ["strain_percent", "stress_GPa", "energy_meV_per_atom", "volume_change_percent", "strain_along_x_percent", "strain_along_y_percent", "the_W–W_bond_that_stretches_most_ang"], "rows": ["0.0 | -0.01 | 0.0 | 0.0 | 0.0 | 0.0 | 3.229", "1.0 | 3.6 | 1.8 | 0.4 | -0.3 | -0.3 | 3.265", "2.5 | 8.52 | 10.9 | 1.0 | -0.7 | -0.7 | 3.321", "5.0 | 15.5 | 40.6 | 2.0 | -1.4 | -1.4 | 3.412", "7.5 | 20.2 | 84.0 | 2.8 | -2.2 | -2.2 | 3.51", "10.0 | 22.6 | 135.3 | 3.3 | -3.1 | -3.1 | 3.608", "12.5 | 23.6 | 189.5 | 3.8 | -4.0 | -4.0 | 3.707", "15.0 | 23.7 | 243.9 | 4.0 | -4.9 | -4.9 | 3.805", "17.5 | 24.1 | 297.8 | 4.3 | -5.8 | -5.8 | 3.896", "18.8 | 23.7 | 324.3 | 4.3 | -6.3 | -6.3 | 3.926", "20.0 | 21.3 | 349.1 | 3.9 | -6.9 | -6.9 | 3.923"]}, "path_PBEsol_strain_percent_and_stress_GPa": "0.0 0.01; 1.0 3.45; 2.5 8.16; 5.0 14.7; 7.5 19.3; 10.0 21.4; 12.5 21.9; 15.0 21.6; 17.5 21.1", "path_RPBE_strain_percent_and_stress_GPa": "0.0 -0.01; 1.0 3.15; 2.5 7.45; 5.0 13.4; 7.5 17.5; 10.0 19.5; 12.5 19.9; 15.0 20.0; 16.4 20.0; 17.5 20.0; 18.1 19.9; 18.8 19.2; 20.0 16.7", "at_the_highest_stress_r2SCAN": {"space_group": "P4/mmm (123)", "stresses_xx_yy_zz_yz_xz_xy_GPa_tension_positive": [-0.02, -0.02, 24.1, 0.0, 0.0, 0.0], "bonds_in_the_cell_with_their_lengths_unstrained_and_here_ang": ["4 W–W: 3.23 to 3.90", "2 W–Cd: 3.18 to 3.74", "6 W–W: 3.18 to 3.74", "4 W–W: 3.13 to 3.57", "8 W–W: 2.74 to 2.87", "16 W–W: 2.77 to 2.88", "8 W–Cd: 2.80 to 2.88", "4 more sets", "12 W–W: 3.18 to 3.00", "4 W–Cd: 3.18 to 3.00", "8 W–W: 3.23 to 3.00"], "structure": {"cell_ang": [[0.0, 5.991, 0.0], [5.991, 0.0, 0.0], [0.0, 0.0, -7.471]], "atoms_ang": ["W 1.501 4.489 -5.523", "W 4.489 1.501 -5.523", "W 0.000 0.000 -3.735", "W 1.501 1.501 -1.948", "W 2.995 0.000 0.000", "W 0.000 2.995 0.000", "W 1.501 1.501 -5.523", "W 2.995 2.995 -3.735", "W 4.489 1.501 -1.948", "W 1.501 4.489 -1.948", "W 2.995 2.995 0.000", "W 4.489 4.489 -5.523", "W 0.000 2.995 -3.735", "W 2.995 0.000 -3.735", "W 4.489 4.489 -1.948", "Cd 0.000 0.000 0.000"]}}, "run_times": ["r²SCAN relaxation of the crystal, in VASP, 2 runs (1 atoms): 32 to 237 s each on 16 vCPUs (AMD EPYC).", "r²SCAN relaxations of the crystal with its guest, in VASP (16 atoms): 1,269 s on 32 vCPUs (AMD EPYC).", "r²SCAN relaxations along the path, in VASP, 4 runs (16 atoms): 1,188 to 1,557 s each on 32 vCPUs (AMD EPYC, Intel Xeon).", "r²SCAN relaxations along the path, in VASP, 2 runs (1 atoms): 268 to 558 s each on 16 vCPUs (AMD EPYC, Intel Xeon).", "r²SCAN phonons and stiffness of the unstrained crystal, in VASP (32 atoms): 3,227 s on 32 vCPUs (AMD EPYC).", "r²SCAN phonons and stiffness of the strained crystal, in VASP (32 atoms): 3,021 s on 32 vCPUs (AMD EPYC).", "r²SCAN single point at the peak, and a trial of moments, in VASP (16 atoms): 1,079 s on 32 vCPUs (AMD EPYC).", "PBEsol relaxation of the crystal, in VASP (16 atoms): 298 s on 32 vCPUs (AMD EPYC).", "PBEsol relaxations along the path, in VASP, 2 runs (16 atoms): 1,375 to 1,764 s each on 32 vCPUs (AMD EPYC).", "PBEsol relaxation of the crystal, in VASP (1 atoms): 34 s on 16 vCPUs (Intel Xeon).", "PBEsol relaxations along the path, in VASP (1 atoms): 265 s on 16 vCPUs (AMD EPYC).", "RPBE relaxation of the crystal, in VASP (16 atoms): 206 s on 32 vCPUs (AMD EPYC).", "RPBE relaxations along the path, in VASP, 4 runs (16 atoms): 459 to 1,429 s each on 32 vCPUs (AMD EPYC, Intel Xeon).", "RPBE relaxation of the crystal, in VASP (1 atoms): 74 s on 16 vCPUs (AMD EPYC).", "RPBE relaxations along the path, in VASP (1 atoms): 141 s on 16 vCPUs (Intel Xeon)."]}